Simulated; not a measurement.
{"formula": "Ir4Au2B3", "space_group": "Amm2", "property": "plasma frequency and Fermi velocity", "method": {"name": "r²SCAN", "program": "The DFT code and BoltzTraP2 26.3.1", "known_error": "In our tests on 28 metals, its plasma frequencies missed the measured ones by 13% in the median and were mostly too high, most of all in the magnets Fe and FeSn, at 1.7 and 2.6 times the measured."}, "notes": ["BoltzTraP2 interpolated the bands from 356 irreducible k-points. The sums over the Fermi surface are at 300 K, without spin–orbit coupling. The plasma frequency is Drude's, unscreened. All electrons are taken to have one mean free path λ, which isn't calculated. Correlations that make electrons heavier are left out."], "structure": {"cell": {"a": 2.811, "b": 2.838, "c": 28.406}, "sites": [["Ir", "2a", 0, 0, 0], ["Ir", "2a", 0, 0, 0.4112], ["Ir", "2b", 0.5, 0, 0.0903], ["Ir", "2b", 0.5, 0, 0.6811], ["Au", "2a", 0, 0, 0.2586], ["Au", "2b", 0.5, 0, 0.8343], ["B", "2a", 0, 0, 0.1517], ["B", "2a", 0, 0, 0.555], ["B", "2b", 0.5, 0, 0.9428]], "relaxed_in": "r²SCAN", "starting_structure": "a guess, made by putting other elements into another crystal's structure, and relaxing or resizing it with learned potentials"}, "values": {"plasma_frequency_eV": 5.26, "rms_fermi_velocity_1e5_m_per_s": 6.55, "resistivity_times_mean_free_path_1e-16_ohm_m2": 12.1, "lowest_plasma_frequency_eV": 2.7, "highest_plasma_frequency_eV": 6.28, "resistivity_times_mean_free_path_along_best_axis_1e-16_ohm_m2": 8.63, "resistivity_times_mean_free_path_along_worst_axis_1e-16_ohm_m2": 45.7}, "ground_state": {"method": "r²SCAN", "program": "dft", "energy_above_hull_meV_per_atom": 46, "magnetic_order": "none"}, "notes_on_the_results": {"notes": ["The plasma frequency is 6.28 eV along b, 6.03 along a and 2.70 along c, with a root mean square of 5.26. On their own k-mesh, these sums have 0.31 states per eV and atom at the Fermi level.", "The resistivity times λ is 8.63 × 10⁻¹⁶ Ω m² along b, 9.01 along a and 45.7 along c, with a harmonic mean of 12.1."]}, "run_times": {"this_property": ["r²SCAN single point with band energies (9 atoms, 360 k-points, bands at 143 k-points): 29 s on 4 vCPUs (AMD EPYC).", "r²SCAN single point with band energies, 2 runs (9 atoms, 360 k-points): 15 s (bands at 320 k-points) and 17 s (bands at 356 k-points) on 16 vCPUs (AMD EPYC).", "BoltzTraP2, band interpolation and Boltzmann transport, 2 runs (9 atoms, 9 bands): 9 s (356 irreducible k-points) and 11 s (143 irreducible k-points) on 4 vCPUs (AMD EPYC).", "Together these used 12 vCPU-minutes."]}}